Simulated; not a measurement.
{"formula": "CsPoF6", "space_group": "R-3m", "property": "relaxed structure and formation energy", "method": {"name": "r²SCAN", "program": "our DFT code", "known_error": "On oxides and halides in our tests, it missed measured formation enthalpies by 0.07 eV per atom and volumes by 1% on average."}, "notes": ["A learned potential took the relaxation's first steps, and DFT finished it. No distortion of lower symmetry was looked for, except any that an order of spins or orbitals brings, so the crystal may be unstable against one.", "The values with spin–orbit coupling rest on a further run, with no atom moved and the spins started along c. All the others leave it out. In our tests on six compounds, our DFT code and VASP differed by 0.01 eV per atom on average in the coupling's effect on the formation energy.", "Without spin–orbit coupling, which lowers free atoms of Tl, Pb, Bi and Po, the cohesive energy is too high.", "The density takes Po's mass number as 209.", "The formation energy is relative to bcc Cs, simple cubic Po and F₂ molecules.", "Our list of phases has no other structure of this formula, so none was compared.", "Nearly all the compounds of Po from which the hull is built are copies of like elements' compounds, so a missing competing phase is likelier than usual.", "Polonium has no stable isotope, so this crystal is radioactive.", "Its gap is called direct or indirect in the zone of the magnetic cell, which is 4 times as large as the crystal's primitive cell and folds its bands.", "r²SCAN can choose the wrong magnetic order, or give one to a crystal that really has none."], "caution": "Some of these results are doubtful; see the notes after them.", "values": {"formation_energy_eV_per_atom": -2.353, "energy_above_hull_meV_per_atom": 0, "cohesive_energy_eV_per_atom": 3.37, "band_gap_eV": 0.66, "gap_is_direct": false, "least_direct_gap_eV": 0.67, "density_g_per_cm3": 4.68, "volume_Å3_per_atom": 20.23, "magnetic_order": "antiferromagnetic", "kind_of_order_is_decided_in_this_method": true, "net_moment_μB_per_formula_unit": 0.0, "formation_energy_with_spin_orbit_eV_per_atom": -2.25, "band_gap_with_spin_orbit_eV": 0.66, "dimensions_of_bonding": 3, "is_polar": false, "nearest_neighbours_Å": {"Po–F": 2.05, "Cs–F": 3.11}, "neighbours": {"Cs": "12 F (6 at 3.11 and 6 at 3.35 Å)", "Po": "6 F at 2.05 Å [PoF₆ octahedron]", "F": "1 Po at 2.05 Å and 2 Cs at 3.11 and 3.35 Å"}, "lowest_mixture_of_other_formulas": [{"formula": "Cs2PoF7", "space_group": "C2/c", "share_of_atoms": 0.417, "formation_energy_eV_per_atom": -2.523, "structure_is_by_analogy": true}, {"formula": "PoF6", "space_group": "Pnma", "share_of_atoms": 0.292, "formation_energy_eV_per_atom": -1.827, "structure_is_by_analogy": true}, {"formula": "CsPoF5", "space_group": "Pnma", "share_of_atoms": 0.292, "formation_energy_eV_per_atom": -2.631, "structure_is_by_analogy": true}], "energy_above_that_mixture_meV_per_atom": -2}, "structure": {"cell": {"a": 8.229, "c": 8.28}, "sites": [["Cs", "3a", 0, 0, 0], ["Po", "3b", 0, 0, 0.5], ["F", "18h", 0.1154, 0.8846, 0.6482]], "relaxed_in": "r²SCAN", "before_relaxation": {"source": "a guess, made by putting other elements into another crystal's structure, with its cell estimated from like compounds, by learned potentials and a fit to DFT's volumes", "space_group": "R-3m", "cell": {"a": 8.162, "c": 8.238}, "sites": [["Cs", "3a", 0, 0, 0], ["Po", "3b", 0, 0, 0.5], ["F", "18h", 0.1157, 0.8843, 0.6501]]}}, "notes_on_the_results": {"notes": ["The hull is built from a list of measured and predicted phases of these elements, in the same method. Most of those were relaxed by a learned potential and then loosely by DFT, which in a few left the potential's cell as it was. Unlike the crystal, the competing phases and elements weren't searched for opposed orders of spins that no one atom holds, which could lower some of them.", "The relaxed crystal is itself among the listed phases, one built by analogy with a form of CsTeF₆.", "Each spin is spread over several atoms or lies between them. The spin density's absolute value adds up to 1.12 μB per formula unit, and the moments within atomic spheres, without their signs, to 0.92. The state that counts as parallel spins has a net moment of 1.00 μB per formula unit.", "Spin–orbit coupling changes the gap by at most a third, and on average narrows the direct gaps by under a third of the least one, so the bands are taken not to be inverted by it. Its band edges weren't searched for again with spin–orbit coupling, so its gap with that may be too wide.", "Where a spin is spread over several atoms, as here, the gap in r²SCAN was typically about half of HSE06's in our tests."]}, "run_times": {"relaxation_and_ground_state": ["The learned potential PET-MAD, first guess at the structure, which DFT may not use (8 atoms): 14 s on 4 vCPUs (AMD EPYC).", "Our DFT code, r²SCAN single point, 21 runs: from 4 s (8 atoms, 128 k-points, light settings) to 5.5 min (16 atoms, 250 k-points, spin-polarised) on 4 vCPUs (Intel Xeon), summing to 34 min.", "Our DFT code, r²SCAN single point, 2 runs (spin-polarised, light settings): 14 s (16 atoms, 64 k-points) and 28 s (32 atoms, 32 k-points) on 16 vCPUs (Intel Xeon).", "Our DFT code, r²SCAN relaxation (8 atoms, 128 k-points, spin-polarised, 6 steps): 17 s on 16 vCPUs (AMD EPYC).", "Our DFT code, r²SCAN single point with band energies, 3 runs (32 atoms, spin-polarised): from 2.0 min (25 k-points, bands at 7 k-points) to 7.4 min (108 k-points, bands at 29 k-points) on 4 vCPUs (Intel Xeon), summing to 15 min.", "Our DFT code, r²SCAN+SOC single point with band energies (32 atoms, 25 k-points, bands at 7 k-points): 46 min on 4 vCPUs (Intel Xeon).", "Together these used 6.6 vCPU-hours."]}}